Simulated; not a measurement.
{"formula": "CuAl5Se8", "space_group": "C2", "property": "lattice thermal conductivity", "of": {"temperature_K": 600}, "method": {"name": "the phonons' Boltzmann equation with three-phonon, four-phonon and isotope scattering, and wave-like tunnelling between branches, on forces from r²SCAN", "program": "The DFT code, phono3py 4.13 and FourPhonon 1.3, with our own scripts for the force constants", "known_error": "In our test of r²SCAN near 300 K on 44 crystals that are bonded in three dimensions, it lay typically 13% above single crystals' measured values and 50% above polycrystals', and one in ten was off by a factor of 2."}, "notes": ["The crystal is taken as perfectly ordered, and any mixing of its elements on one kind of site, as in a solid solution, would usually lower the conductivity, and greatly if their masses differ widely.", "The conductivity is a mean over directions, for the perfect lattice as it is at 0 K, whether or not that survives to this temperature.", "The force constants were fitted to the forces in 142 randomly displaced supercells, with Born charges found by perturbation theory with r²SCAN.", "The strongest bonds set the cubic forces' share, which says little of a loosely held atom.", "The carriers' medians are weighted by the heat that each mode carries, and that of the free path needn't be the product of the other two. These medians follow whichever modes still carry the heat, so more scattering can raise them.", "Branches are counted from the lowest at each wavevector.", "The phonons' mesh has 490 wavevectors, and a listed mode's share of the heat is that of all its equivalent wavevectors together. The modes nearest Γ also stand for the longer waves that the mesh misses, so their shares, and those of the lowest frequencies, depend on the mesh. The four-phonon rates are sampled at random, so the lifetime and share of a mode that is scattered mostly that way can be far off.", "Tunnelling between branches is in the conductivity, and is left out of the shares of the heat and of the medians.", "An element's sites are numbered in the order in which the structure lists them.", "Wavevectors q are in the reciprocal axes of the conventional cell.", "The remaining notes are on the crystal's structure and ground state.", "r²SCAN puts Cu's and Ag's filled d levels too high, so such a compound's gap is typically 0.6 to 1.1 eV too narrow, and can close."], "values": {"conductivity_W_per_m_K": 2.9, "conductivity_by_axis_W_per_m_K": {"a": 2.8, "b": 3.1, "c": 2.8}, "isotopically_pure_conductivity_W_per_m_K": 2.9, "conductivity_in_100_nm_grains_W_per_m_K": 1.8, "conductivity_by_axis_within_one_100_nm_grain_W_per_m_K": {"a": 1.7, "b": 1.9, "c": 1.8}, "frequency_below_which_heat_is_carried_in_100_nm_grains_cm-1": {"50%": 45, "90%": 105}, "percent_of_heat_by_the_lowest_three_branches_in_100_nm_grains": 77, "lattice_thermal_diffusivity_mm2_per_s": 1.7, "isochoric_heat_capacity_MJ_per_m3_K": 1.69, "heat_carriers": {"median_free_path_nm": 62, "median_speed_km_per_s": 2.5, "median_lifetime_ps": 21, "percent_of_heat_capacity_that_carries_half_the_heat": 0.57}, "frequency_below_which_heat_is_carried_cm-1": {"50%": 36, "90%": 76}, "percent_of_heat_by_frequency_cm-1": {"0 to 20": 15, "20 to 40": 41, "40 to 60": 29, "60 to 80": 5, "80 to 100": 3, "100 to 120": 3, "over 120": 4}, "percent_of_heat_by_branch": {"1": 36, "2": 29, "3": 21, "4": 3, "5": 1, "6": 1, "7 to 42": 10}, "modes_that_carry_the_most_heat": [{"branch": 3, "at": "q = (0, 1/5, 0)", "equivalent_wavevectors": 2, "frequency_cm-1": 25, "speed_km_per_s": 4.0, "lifetime_ps": 47, "percent_of_heat": 2.6}, {"branch": 1, "at": "q = (0, 0, 1/7)", "equivalent_wavevectors": 2, "frequency_cm-1": 13, "speed_km_per_s": 2.2, "lifetime_ps": 150, "percent_of_heat": 2.4}, {"branch": 3, "at": "q = (0, 0, 1/7)", "equivalent_wavevectors": 2, "frequency_cm-1": 27, "speed_km_per_s": 4.2, "lifetime_ps": 38, "percent_of_heat": 2.4}, {"branch": 3, "at": "q = (1/7, 0, 0)", "equivalent_wavevectors": 2, "frequency_cm-1": 27, "speed_km_per_s": 4.2, "lifetime_ps": 35, "percent_of_heat": 2.2}, {"branch": 2, "at": "q = (1/7, 1/5, 0)", "equivalent_wavevectors": 4, "frequency_cm-1": 21, "speed_km_per_s": 2.5, "lifetime_ps": 56, "percent_of_heat": 2.1}, {"branch": 3, "at": "q = (0, 1/5, 1/7)", "equivalent_wavevectors": 4, "frequency_cm-1": 41, "speed_km_per_s": 4.4, "lifetime_ps": 19, "percent_of_heat": 2.1}, {"branch": 1, "at": "q = (1/7, 0, 0)", "equivalent_wavevectors": 2, "frequency_cm-1": 12, "speed_km_per_s": 2.0, "lifetime_ps": 160, "percent_of_heat": 2.1}, {"branch": 2, "at": "q = (0, 1/5, 0)", "equivalent_wavevectors": 2, "frequency_cm-1": 19, "speed_km_per_s": 2.9, "lifetime_ps": 72, "percent_of_heat": 2.1}], "heat_capacity_weighted_anharmonic_linewidth_percent_of_frequency": 2.5, "cubic_forces_at_classical_thermal_displacements_percent_of_harmonic": 25, "four_phonon_percent_of_heat_carrying_phonons_scattering": 17, "tunnelling_percent_of_conductivity": 7}, "structure": {"cell": {"a": 7.825, "b": 10.919, "c": 7.829, "beta": 90.22}, "sites": [["Cu", "2a", 0, 0, 0], ["Al", "2a", 0, 0.5138, 0], ["Al", "2b", 0, 0.502, 0.5], ["Al", "2b", 0, 0.9884, 0.5], ["Al", "4c", 0.2379, 0.7514, 0.2439], ["Se", "4c", 0.0023, 0.3729, 0.2481], ["Se", "4c", 0.0131, 0.8698, 0.7503], ["Se", "4c", 0.2462, 0.1287, 0.4942], ["Se", "4c", 0.2479, 0.1322, 0.0074]], "relaxed_in": "r²SCAN", "starting_structure": "a guess, made by putting other elements into another crystal's structure, and relaxing or resizing it with learned potentials"}, "ground_state": {"method": "r²SCAN", "program": "dft", "energy_above_hull_meV_per_atom": 0, "magnetic_order": "none"}, "notes_on_the_results": {"notes": ["The conductivity would be 21% higher without four-phonon scattering, and unchanged in the relaxation-time approximation.", "Our own correction for the longest sound waves, which phono3py's mesh samples poorly, gives 15% of the conductivity.", "The grains' walls are taken to scatter every phonon. The conductivity in grains includes 0.19 W/(m K) of tunnelling, which was calculated again with the walls' scattering added to the modes' widths. The values by axis within one grain include tunnelling.", "Tunnelling isn't calculated again for the mean values without four-phonon scattering and with one isotope of each element, but is held at 0.19 W/(m K).", "By the fitted force constants, the lowest optical mode at Γ is 57 cm⁻¹, with 68% of its kinetic energy on Se (26% on Se1 and 21% on Se2), 16% on Cu and 15% on Al; and the lowest mode of the waves that double the cell, at q = (0, 0, 1/2), is 40 cm⁻¹, moving the atoms mostly along a, with 67% of its kinetic energy on Se (36% on Se4 and 15% on Se2), 21% on Cu and 12% on Al. A mode can be low because its atoms are heavy, so these shares needn't show which atom is held most loosely.", "A separate calculation of its harmonic spectrum, by frozen waves, found no imaginary mode at its own wavevectors."]}, "run_times": {"this_property": ["Drawing of randomly displaced supercells: 2 s on 4 vCPUs (AMD EPYC).", "r²SCAN single point, 146 runs: from 7 s (42 atoms, 2×2×2 k-mesh) to 2.5 min (70 atoms, 6 k-points) on 16 vCPUs, summing to 67 min.", "r²SCAN DFPT permittivity and Born charges with their ground state (14 atoms, 48 k-points, further k-points of its own for the field's response): 3.3 min on 16 vCPUs (Intel Xeon).", "phono3py and FourPhonon, phonon Boltzmann transport with three-phonon scattering and randomly sampled four-phonon processes, after a fit of force constants to given forces (14 atoms, 490 three-phonon q-points): 8.2 min on 16 vCPUs (AMD EPYC).", "Together these used 21 vCPU-hours."]}}